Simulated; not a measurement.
{"title": "Diffusion of Re through NbO-type WN, as an interstitial", "series": ["Guests in NbO-type WN, between the sites", "Re in conducting nitrides, between the sites"], "method": "Plane-wave PAW DFT in our DFT code, in a neutral periodic cell of the ideal crystal, of fixed size, at 0 K, with no zero-point energy or spin–orbit coupling. The learned potentials PET-MAD-S 1.6 and PET-OMat-S 1.0 proposed starting structures, and give none of the values. r²SCAN relaxed them with quicker settings: a 2×2×2 k-mesh, a smearing of 0.2 eV, coarser grids, larger cores for a host's late metals, and plane waves that fade out around 390 eV. r²SCAN's energies are single points at those structures, on a 6×6×6 mesh (interpolated from a coarser one) with that cutoff at 510 eV and a search for lower electronic and magnetic states, and are extrapolated from a smearing of 0.1 eV to none. PBEsol, RPBE and optB86b-vdW gave single points on the coarse mesh, with spin only where r²SCAN has moments and with those structures stretched to each one's own lattice, and take r²SCAN's correction for the mesh.", "search": "As the barrier was high, each potential led a search of its own. In the one that is kept, the potential found 31 forms and tried 151 paths between them. Over both, r²SCAN made 59 relaxations, screened the saddles that could matter by single points, and made 36 climbing-image elastic bands, from bent starts. No saddle's vibrations were calculated. The search lets the guest push out a host atom that stays near, but adds no other defect to the ideal crystal. This is diffusion through the perfect lattice, while in a real film grain boundaries are often much faster.", "definitions": "The migration barrier is the highest saddle of the lowest path found on which the guest can travel without end, over the defect's lowest form. The highest saddle over the guest's own element is the solution energy plus the barrier. The guest comes from hexagonal close-packed Re. A relaxation volume is by how much the defect would swell a free crystal, and directions are on the conventional cell's three axes.", "known_errors": "Interstitials' barriers in compounds haven't been checked against measurements. In tests, a final mesh 1.6 times as dense moved 9 barriers by 0.01 eV on average (0.4% of their size, and 0.03 eV at most), and 21 vacancies' formation energies by 0.03 eV on average (1.4% of their size, and 0.13 eV at most). Cells of twice the size moved 14 barriers by 0.09 eV on average (3.0% of their size, and 0.39 eV at most), and 12 vacancies' formation energies by 0.07 eV on average (2.3% of their size, and 0.29 eV at most). VASP in our DFT code's place moved 7 barriers by 0.01 eV on average (0.3% of their size, and 0.02 eV at most), and 4 vacancies' formation energies by 0.01 eV on average (0.3% of their size, and 0.02 eV at most). The search can miss a lower path or form. Of 53 routes that a test searched again, twice as hard and with other potentials, 4 ended with a saddle or a resting form over 0.1 eV lower, and 2 with one that much higher, by up to 23% of the barrier. ", "host": {"name": "NbO-type WN", "structure": "NbO type, which is rock salt with ordered vacancies on a quarter of both sites", "space_group": "Pm-3m (221)", "r²SCAN lattice constants, Å": [4.101, 4.101, 4.101], "r²SCAN bulk modulus, GPa": 371, "supercell": "96 sites, at least 11.6 Å from their images", "formation energy, eV per atom": {"r²SCAN": -0.48, "PBEsol": -0.55, "RPBE": -0.24, "optB86b-vdW": -0.54}, "r²SCAN mean Bader charges, e": {"W": 1.51, "N": -1.51}, "r²SCAN chemical potentials, in eV from the pure elements'": {"W-rich": {"W": 0.0, "N": -0.96}, "N-rich": {"W": -0.96, "N": 0.0}}}, "values": {"migration barrier, eV": {"r²SCAN": 5.11, "PBEsol": 5.39, "RPBE": 4.99, "optB86b-vdW": 5.12}, "solution energy, eV": {"r²SCAN": 1.56, "PBEsol": 1.17, "RPBE": 1.65, "optB86b-vdW": 1.31}, "highest saddle over the guest's own element, eV": {"r²SCAN": 6.68, "PBEsol": 6.56, "RPBE": 6.64, "optB86b-vdW": 6.43}, "directions": "That barrier is for travel in all three dimensions.", "with the guest never resting on a host atom's site": {"lowest such form over the lowest of all, eV": {"r²SCAN": 0.12, "PBEsol": 0.27, "RPBE": 0.19, "optB86b-vdW": 0.23}, "migration barrier from that form, eV": {"r²SCAN": 9.28, "PBEsol": 9.58, "RPBE": 8.89, "optB86b-vdW": 9.16}}, "agreement": "r²SCAN, PBEsol, RPBE and optB86b-vdW put the migration barrier from 4.99 to 5.39 eV, a spread of 8% of r²SCAN's value."}, "rates": {"about": "Each is log₁₀ of a rate in s⁻¹, as ν exp(−E/kT) with that functional's energy. ν is 6.4 THz, the frequency in a sine-shaped well of the limiting hop's r²SCAN height, length and mass. That leaves out the entropy and the number of equivalent hops, which can add two or more decades, and an error of 0.1 eV is 0.75 decades at 400 °C.", "one interstitial's passages over the highest saddle": {"100 °C": {"r²SCAN": -56.3, "PBEsol": -60.0, "RPBE": -54.6, "optB86b-vdW": -56.3}, "400 °C": {"r²SCAN": -25.5, "PBEsol": -27.5, "RPBE": -24.5, "optB86b-vdW": -25.5}, "800 °C": {"r²SCAN": -11.2, "PBEsol": -12.5, "RPBE": -10.6, "optB86b-vdW": -11.2}}}, "the lowest form, in r²SCAN": {"form": "The guest is on a site of W, 0.0 Å from its centre. An atom of W (2.7 Å from the guest) lies off the sites, 2.1 Å from an atom of N.", "guest's nearest atoms' distances, Å": {"N": [2.05, 2.05, 2.1, 2.11]}, "guest's Bader charge, e": 0.9, "guest's Bader volume, Å³": 13.4, "guest's moment, μB": 0.0, "relaxation volume, Å³": 8.0, "atoms around the guest (x y z from it, Å)": "N -0.01 2.05 0.00; N -2.05 0.00 0.00; N 2.09 0.21 0.00; N -0.20 -2.10 0.00; W 1.89 -1.89 0.00; W -2.05 0.04 -2.04; W -0.04 2.05 2.04; W -2.05 -0.04 2.04; W 0.04 2.05 -2.05; W 0.00 -2.06 2.06; W 2.05 0.00 -2.06; W 2.06 0.07 2.07; W -0.07 -2.06 -2.07"}, "the highest saddle, in r²SCAN": {"on a hop in which": "an atom of W moves 1.59 Å", "guest's nearest atoms' distances, Å": {"N": [2.1, 2.11, 2.12, 2.14, 2.21], "W": [2.66, 2.7]}, "guest's Bader charge, e": 0.83, "guest's Bader volume, Å³": 12.2, "guest's moment, μB": 0.0, "relaxation volume, Å³": 12.8, "atoms around the guest (x y z from it, Å)": "N 0.27 0.01 -2.08; N 0.30 -2.09 -0.02; N 0.28 2.10 -0.01; N 0.30 0.01 2.12; N 2.21 0.01 0.02; W -2.44 -0.01 1.07; W -1.83 0.00 -1.99; W -1.78 2.12 -0.21; W -1.77 -2.15 -0.09; W 0.21 -1.97 2.06; W 0.37 1.98 2.07; W 0.25 -2.10 -2.10; W 0.25 2.12 -2.09; W 2.36 0.00 -2.10; W 2.38 -2.09 -0.01; W 2.38 2.11 0.01; W 2.41 0.02 2.13; N -1.83 1.96 2.00"}, "path": {"about": "Energies here are r²SCAN's with the quicker settings, over form A, which is the lowest with the final ones. These hops can be repeated without end, and each round advances the guest by 5.8 Å along [1 1 0] on average.", "forms": {"A": {"energy, eV": 0.0, "form": "The guest is on a site of W, 0.0 Å from its centre. An atom of W (2.7 Å from the guest) lies off the sites, 2.1 Å from an atom of N."}, "B": {"energy, eV": 1.38, "form": "The guest is on a site of W, 0.18 Å from its centre. Empty or shared site: N (2.0 Å from the guest). An atom of N (2.2 Å from the guest) lies off the sites, 2.18 Å from an atom of W. An atom of W (2.7 Å from the guest) lies off the sites, 2.1 Å from an atom of N."}, "C": {"energy, eV": 2.64, "form": "The guest lies off the sites, 1.69 Å from the nearest. Empty or shared sites: N (1.7 Å from the guest), W (2.6 Å from the guest). An atom of N (3.4 Å from the guest) lies off the sites, 2.08 Å from an atom of W. An atom of W (3.4 Å from the guest) lies off the sites, 2.07 Å from an atom of N."}, "D": {"energy, eV": 5.04, "form": "The guest lies off the sites, 1.76 Å from the nearest. Empty or shared sites: N (1.8 Å from the guest), W (2.7 Å from the guest). An atom of W (2.7 Å from the guest) lies off the sites, 1.98 Å from an atom of N. An atom of N (3.3 Å from the guest) lies off the sites, 2.19 Å from an atom of W."}, "E": {"energy, eV": 1.25, "form": "The guest lies off the sites, 1.7 Å from the nearest. Empty or shared site: N (1.7 Å from the guest). An atom of N (3.4 Å from the guest) lies off the sites, 2.2 Å from an atom of W."}, "F": {"energy, eV": 0.09, "form": "The guest lies off the sites, 1.87 Å from the nearest."}}, "hops": [{"from": "A", "to": "B", "in which": "an atom of N moves 2.93 Å", "top, eV": 3.61}, {"from": "B", "to": "C", "in which": "the guest moves 2.55 Å", "top, eV": 4.97}, {"from": "C", "to": "D", "in which": "an atom of W moves 1.05 Å", "top, eV": 5.05}, {"from": "D", "to": "E", "in which": "an atom of W moves 1.59 Å", "top, eV": 5.26}, {"from": "E", "to": "F", "in which": "an atom of N moves 2.89 Å", "top, eV": 3.8}, {"from": "F", "to": "E", "in which": "an atom of N moves 2.89 Å", "top, eV": 3.8}, {"from": "E", "to": "D", "in which": "an atom of W moves 1.59 Å", "top, eV": 5.26}, {"from": "D", "to": "C", "in which": "an atom of W moves 1.05 Å", "top, eV": 5.05}, {"from": "C", "to": "B", "in which": "the guest moves 2.55 Å", "top, eV": 4.97}, {"from": "B", "to": "A", "in which": "an atom of N moves 2.93 Å", "top, eV": 3.61}]}, "run_times": ["r²SCAN relaxation of the perfect supercell, in our DFT code (96 atoms): 46 s on 16 vCPUs (AMD EPYC).", "r²SCAN single points at the full cutoff, on the fine mesh with a search for lower electronic states, and on the coarse mesh, in our DFT code (96 atoms): 579 s on 16 vCPUs (AMD EPYC).", "single points in PBEsol, RPBE, optB86b-vdW, in our DFT code (96 atoms): 85 s on 8 vCPUs (AMD EPYC).", "relaxations of a reference crystal or molecule in each functional, in our DFT code, 8 runs (1 to 6 atoms): 7 to 15 s each on 8 vCPUs (AMD EPYC).", "a search for forms and paths with the learned potential PET-OMat-S 1.0, which only proposes structures, 2 runs (97 atoms): 1,656 to 2,580 s each on 8 vCPUs (AMD EPYC, Intel Xeon).", "a stretch of the search for the lowest path, which is many r²SCAN relaxations and elastic bands, in our DFT code, 2 runs (97 atoms): 555 to 585 s each on one H100.", "a search for forms and paths with the learned potential PET-MAD-S 1.6, which only proposes structures (97 atoms): 3,534 s on 8 vCPUs (Intel Xeon).", "r²SCAN single points at the full cutoff, on the fine mesh with a search for lower electronic states, and on the coarse mesh, in our DFT code, 6 runs (97 atoms): 24 to 43 s each on one H100.", "single points in PBEsol, RPBE, optB86b-vdW, in our DFT code (97 atoms): 78 s on one H100."]}